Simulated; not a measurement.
{"material": "amorphous Sb₁₈S₈₂", "family": "chalcogenide glasses", "design": {"Ge": 0, "As": 0, "Sb": 18, "Si": 0, "Ga": 0, "chalcogens": {"S": 100}}, "nominal_atomic_percent": {"Sb": 18, "S": 82.0}, "method": "One small cell of this glass. Two learned potentials were used, both NEPs fitted to r²SCAN-D3. The second is the first, fitted further with 1,739 structures of Sb with S, Se or Te. The second quenched this cell from the melt, at the density of its own larger glasses. The first's quench, which is also among the runs, only gave the glass's own record its density. r²SCAN-D3 in the DFT code relaxed the atoms without spin, with the volume held, and HSE06 was run on the result. A gap lies between a cell's highest filled and lowest empty levels at Γ. The gap without tail states leaves about four orbitals per hundred atoms out of each band. The formation energy is from the elements' crystals, with no correction. The quench is many orders of magnitude faster than any real melt's, and the glass has no hydrogen or pores, so a deposited film may be denser or lighter. This composition may crystallise or unmix when it is really melted. The potentials' structures are approximate, which can leave the gaps a little too narrow, and the second's haven't been compared with measurements. No glass with Sb and without Ge was compared with measurements.", "check_against_measurements": "None of these values has been checked against measurements.", "atoms_in_the_cell": {"S": 64, "Sb": 14}, "shows_crystalline_order": false, "formation_energy_ev_per_atom": -0.028, "r2scan_gap_ev": null, "r2scan_gap_without_tail_states_ev": 1.975, "hse06_gap_ev": null, "hse06_gap_without_tail_states_ev": 2.603, "relaxation": {"converged": true, "largest_force_left_ev_per_angstrom": 0.056}, "structure_from_the_learned_potential": {"cubic_cell_side_angstrom": 13.016, "positions_angstrom": {"S": [[5.875, 4.979, 11.636], [3.0, 11.48, 11.69], [1.784, 5.729, 0.919], [3.616, 4.165, 9.215], [10.182, 1.772, 0.868], [6.859, 10.925, 11.348], [8.59, 7.209, 12.382], [5.926, 2.443, 2.043], [9.179, 4.334, 3.407], [3.479, 6.702, 0.329], [2.94, 3.102, 4.691], [2.598, 2.743, 12.69], [8.961, 0.237, 0.242], [5.738, 0.933, 0.722], [8.455, 7.873, 3.013], [5.56, 5.911, 2.745], [12.348, 10.871, 3.559], [12.528, 11.447, 5.527], [2.595, 10.974, 9.727], [8.736, 8.988, 9.018], [6.947, 9.253, 6.17], [12.481, 9.608, 11.093], [11.458, 11.882, 8.524], [11.104, 4.964, 0.851], [9.113, 3.86, 11.101], [3.521, 1.286, 7.604], [4.433, 7.485, 1.936], [4.422, 10.59, 8.872], [2.193, 9.978, 12.807], [12.662, 12.537, 2.424], [4.258, 4.919, 7.397], [1.053, 6.284, 4.337], [12.468, 2.731, 3.737], [7.301, 1.637, 3.433], [5.489, 12.356, 5.507], [9.158, 2.444, 7.607], [1.088, 1.233, 9.497], [9.001, 12.446, 5.98], [1.083, 1.334, 12.706], [0.701, 4.074, 7.221], [2.298, 3.809, 1.423], [7.289, 1.096, 12.398], [5.454, 6.226, 4.737], [5.796, 9.203, 11.482], [9.88, 12.378, 9.739], [12.082, 4.948, 12.056], [2.149, 8.99, 6.033], [0.366, 4.676, 9.155], [11.218, 6.994, 7.417], [12.914, 1.758, 11.12], [12.561, 8.421, 7.992], [10.832, 2.64, 8.776], [2.183, 5.389, 9.879], [1.473, 7.781, 7.462], [0.121, 10.295, 12.82], [2.817, 1.222, 3.902], [8.981, 9.846, 3.327], [7.844, 3.243, 4.542], [1.783, 8.121, 4.121], [5.036, 8.808, 9.601], [7.668, 5.878, 8.44], [12.232, 7.159, 11.703], [12.039, 6.402, 3.946], [7.373, 10.979, 2.781]], "Sb": [[7.05, 3.877, 9.763], [12.759, 1.758, 7.473], [7.754, 7.101, 5.333], [9.216, 10.07, 11.122], [8.1, 0.22, 8.085], [7.908, 4.861, 13.006], [10.444, 10.573, 6.644], [9.731, 6.745, 9.489], [3.06, 12.656, 5.822], [10.81, 1.009, 3.178], [5.596, 10.203, 4.348], [4.867, 2.81, 6.222], [11.121, 4.328, 5.03], [10.699, 7.406, 0.665]]}}, "structure_relaxed_by_dft": {"cubic_cell_side_angstrom": 13.016, "positions_angstrom": {"S": [[6.176, 4.929, 12.052], [2.788, 11.716, 10.992], [1.858, 5.993, 0.879], [3.954, 4.661, 8.996], [9.946, 1.231, 0.657], [6.596, 10.437, 11.399], [8.645, 7.508, 12.345], [5.717, 2.387, 2.475], [9.082, 4.649, 4.01], [3.483, 6.799, 12.958], [1.702, 2.938, 4.937], [3.219, 3.019, 0.349], [8.545, 12.951, 12.907], [5.665, 0.639, 1.463], [9.002, 7.94, 3.498], [6.083, 6.481, 2.004], [12.499, 10.911, 3.792], [12.072, 12.164, 5.365], [2.537, 10.777, 9.177], [9.178, 8.947, 9.177], [6.694, 9.409, 5.899], [12.58, 9.448, 11.65], [11.594, 11.923, 8.464], [10.571, 5.086, 0.952], [9.119, 3.427, 11.154], [3.913, 1.49, 7.279], [4.749, 7.842, 1.189], [4.44, 10.584, 8.401], [2.729, 10.192, 12.377], [11.836, 11.948, 2.078], [4.425, 5.175, 7.02], [1.251, 6.112, 4.427], [11.895, 2.398, 2.959], [7.311, 1.817, 3.824], [5.012, 12.283, 4.578], [10.149, 2.367, 7.873], [1.974, 1.752, 9.969], [8.363, 12.436, 6.781], [1.888, 1.438, 0.119], [0.847, 4.35, 7.512], [2.585, 4.295, 1.817], [6.722, 0.875, 12.704], [5.594, 6.254, 3.983], [5.554, 8.755, 10.909], [10.251, 12.319, 9.945], [11.803, 4.431, 12.555], [1.423, 9.207, 5.75], [0.688, 5.183, 9.36], [10.763, 6.754, 7.117], [0.635, 1.842, 11.605], [12.042, 8.277, 7.729], [11.537, 2.592, 9.382], [2.628, 6.018, 9.644], [1.018, 7.953, 7.263], [0.797, 10.246, 0.072], [2.188, 1.167, 4.038], [8.623, 9.947, 3.294], [7.798, 3.359, 5.016], [1.81, 7.929, 3.968], [5.26, 8.754, 8.871], [7.658, 5.796, 8.631], [12.392, 7.375, 11.91], [12.355, 5.834, 3.527], [6.843, 10.154, 2.327]], "Sb": [[6.972, 3.891, 10.008], [0.483, 1.922, 8.042], [7.529, 7.18, 5.383], [9.005, 9.788, 11.47], [8.557, 0.692, 8.824], [8.073, 3.937, 0.263], [10.278, 10.89, 6.627], [9.82, 6.559, 9.501], [3.005, 12.684, 5.901], [10.297, 0.552, 3.058], [5.096, 9.869, 4.142], [4.108, 3.223, 5.526], [11.403, 3.943, 4.792], [10.68, 7.614, 0.689]]}}, "notes_on_the_results": {"why_null": "Values of r2scan_gap_ev and hse06_gap_ev that aren't known to be sound are left out."}, "run_times": ["the first learned potential's quench at 0.5 K/ps in LAMMPS, 4 melts to a run, 4 runs (400 atoms): 4,861 to 4,942 s each on 4 vCPUs (AMD EPYC).", "the second learned potential's quench at 0.5 K/ps in LAMMPS, 16 melts to a run: 6,296 s on 16 vCPUs (AMD EPYC).", "the second learned potential's quench of small cells in LAMMPS, 6 cells to a run: 157 s on 8 vCPUs (AMD EPYC).", "r²SCAN-D3 relaxation of the atoms in the DFT code, 6 cells to a run: 279 s on 16 vCPUs (AMD EPYC).", "HSE06 single point, 6 cells to a run: 137 s on 16 vCPUs (Intel Xeon).", "r²SCAN-D3 single point, 6 cells to a run: 57 s on 16 vCPUs (AMD EPYC)."]}